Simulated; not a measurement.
{"formula": "LaYPd2", "space_group": "P2_1/m", "property": "Bader charges", "method": {"name": "r²SCAN, with Bader's analysis of the density", "program": "our DFT code", "known_error": "In our tests on over 100 crystals, our DFT code's and VASP's mean charges of an element differed by 0.01 e in the median, and by about 0.3 e at most, in perchlorates, where our DFT code's match a calculation with all the electrons."}, "notes": ["Sites are numbered by element in the order of the structure's list, and are given only where an element's atoms differ by 0.05 e or more.", "A Bader charge is not an oxidation state: in a salt it's usually smaller, and in an alloy it also counts how the atoms share the space.", "Our own script averages the atoms' charges, and gives any maximum of the density on a bond between two like atoms of a non-metal or metalloid to those atoms.", "Electrons between the atoms, as in an electride, count as an atom's unless the density has a maximum there."], "structure": {"cell": {"a": 5.657, "b": 4.646, "c": 7.719, "beta": 109.52}, "sites": [["La", "2e", 0.2269, 0.25, 0.4269], ["Y", "2e", 0.2279, 0.25, 0.9369], ["Pd", "2e", 0.6732, 0.25, 0.2746], ["Pd", "2e", 0.6731, 0.25, 0.8103]], "relaxed_in": "r²SCAN", "starting_structure": "a guess, made by putting other elements into another crystal's structure, and relaxing or resizing it with learned potentials"}, "values": {"mean_charges_e": {"La": 1.36, "Y": 1.65, "Pd": -1.5}, "charges_of_unlike_sites_e": {"Pd1": -1.46, "Pd2": -1.55}, "mean_basin_volumes_Å3": {"La": 23.3, "Y": 16.4, "Pd": 27.9}}, "ground_state": {"method": "r²SCAN", "program": "our DFT code", "energy_above_hull_meV_per_atom": 5, "magnetic_order": "none"}, "run_times": {"this_property": ["Our DFT code, r²SCAN single point with Bader charges (8 atoms, 490 k-points): 18 s on 16 vCPUs (AMD EPYC)."]}}